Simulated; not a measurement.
{"title": "Ordered monolayers of R–PO(OH)₂ (R = octyl) on bare Re(0001)", "method": "Plane-wave PAW DFT in VASP 6.6.1, at 0 K with no vibrations. rev-vdW-DF2 relaxed the structures, and r²SCAN+rVV10, optB88-vdW and BEEF-vdW are single points on those. The three vdW-DFs use VASP's recommended PAW datasets at 500 eV, and r²SCAN+rVV10 harder ones at 600 eV. The single points have real-space projectors, a dipole correction and on a metal a finer mesh of k-points than the relaxations. Smearing is Gaussian, of 0.15 eV on a metal and otherwise 0.03, and energies are extrapolated to none. At each density, rigid molecules with extended chains were packed from random starts, the learned potential PET-MAD-S with D3 relaxed and varied the best of those, and DFT relaxed the lowest few. The free molecule is the lowest of up to four conformers, with its chain extended. A second search on the potential began from the lowest arrangements of the heads and their protons that it had found with ethyl tails.", "known_errors": "This kind of calculation missed our marks against measured monolayers, each of which was compared at its measured density, or else at the one with the lowest energy per molecule. For 33 layers the change of work function was off by 0.5 to 0.6 eV (69 to 87%, by the functional), mostly too negative, which is about as poor as guessing one value. Only 8 of those were measured from a clean face, and there rev-vdW-DF2 was off by 0.4 eV (56%). The tilts of 22 were off by 23° (109%), mostly too large. The thicknesses of 13 were off by 18%, and the densities of 18 by 19%, both mostly too small. The energies are unchecked. A second, harder search of 55 random layers found a packing over 0.1 eV lower for 3 of them, by up to 0.3 eV (16%). It moved their changes of work function, which depend strongly on the packing, by about 0.14 eV (12%) on average, and by up to 1.6 eV. Finer k-points moved 16 layers' energies by at most 0.02 eV (0.3% on average). The layer is a perfect crystal with at most three molecules in its cell, on a flat face. So small a cell can space the heads unevenly, which overstates a layer's crowding. A real layer has disordered chains, domains and pinholes, and may rebuild the face, as thiolates do on Cu, Ag and Au by binding adatoms. The search started from the stated form of the head, with acidic protons free to move, so another form may be lower. No barrier to forming the layer, or to its falling apart, was calculated. The energies leave out the entropy that a gas loses on binding, and any solvent, so they don't by themselves say which density forms. ", "face": {"name": "bare Re(0001)", "made": "The slab was cut from the bulk crystal, with 4 atomic layers. The lowest 2 are held at the bulk's places. It keeps the lattice constants of r²SCAN+rVV10, and was relaxed again in each layer's own cell."}, "molecule": {"formula": "C₈H₁₉O₃P", "smiles": "OP(=O)(O)CCCCCCCC", "R": "octyl"}, "equation": "R–PO(OH)₂ → RPO₃H* + ½ H₂", "notation": "* marks what is on the face, and a negative energy is downhill from the clean face and the gas. A tilt is from the face's normal, and the thickness runs from the clean face's highest atom to each molecule's highest, both other than H, and is averaged over the cell's molecules. The change of work function is that of the vacuum level over the face, against that under the slab.", "layers": [{"molecules_per_nm²": 5.08, "area_per_molecule_Å²": 19.7, "molecules_in_the_cell": 1, "k_points": "10×10", "energy_of_the_equation_per_molecule_eV": {"rev-vdW-DF2": -2.9, "r²SCAN+rVV10": -3.19, "optB88-vdW": -3.23, "BEEF-vdW": -2.05}, "energy_per_area_in_rev-vdW-DF2_eV_per_nm²": -14.7, "change_of_work_function_eV": {"rev-vdW-DF2": -2.76, "r²SCAN+rVV10": -2.78, "optB88-vdW": -2.7, "BEEF-vdW": -2.59}, "work_function_of_the_clean_slab_eV": {"rev-vdW-DF2": 5.29, "r²SCAN+rVV10": 5.17, "optB88-vdW": 5.25, "BEEF-vdW": 5.23}, "tilt_of_each_tail_degrees": [33], "thickness_Å": 11.8, "gauche_bonds_within_the_cell's_tails": 0, "each_molecule's_bonds_to_the_face_Å": ["O–Re 2.19, O–Re 2.22, O–Re 2.43"], "packings_relaxed_with_the_potential": 203, "DFT's_other_packings_above_it_eV_per_molecule": [0.01, 0.03]}, {"molecules_per_nm²": 4.36, "area_per_molecule_Å²": 22.9, "molecules_in_the_cell": 2, "k_points": "4×9", "energy_of_the_equation_per_molecule_eV": {"rev-vdW-DF2": -2.88, "r²SCAN+rVV10": -3.15, "optB88-vdW": -3.2, "BEEF-vdW": -2.18}, "energy_per_area_in_rev-vdW-DF2_eV_per_nm²": -12.6, "change_of_work_function_eV": {"rev-vdW-DF2": -2.59, "r²SCAN+rVV10": -2.62, "optB88-vdW": -2.53, "BEEF-vdW": -2.42}, "work_function_of_the_clean_slab_eV": {"rev-vdW-DF2": 5.29, "r²SCAN+rVV10": 5.17, "optB88-vdW": 5.26, "BEEF-vdW": 5.24}, "tilt_of_each_tail_degrees": [38, 44], "thickness_Å": 10.9, "gauche_bonds_within_the_cell's_tails": 0, "each_molecule's_bonds_to_the_face_Å": ["O–Re 2.24, O–Re 2.28, O–Re 2.42", "O–Re 2.19, O–Re 2.20, O–Re 2.42"], "packings_relaxed_with_the_potential": 239, "DFT's_other_packings_above_it_eV_per_molecule": [0.02, 0.19]}, {"molecules_per_nm²": 3.81, "area_per_molecule_Å²": 26.2, "molecules_in_the_cell": 1, "k_points": "8×9", "energy_of_the_equation_per_molecule_eV": {"rev-vdW-DF2": -2.84, "r²SCAN+rVV10": -3.09, "optB88-vdW": -3.15, "BEEF-vdW": -2.19}, "energy_per_area_in_rev-vdW-DF2_eV_per_nm²": -10.8, "change_of_work_function_eV": {"rev-vdW-DF2": -2.45, "r²SCAN+rVV10": -2.49, "optB88-vdW": -2.39, "BEEF-vdW": -2.3}, "work_function_of_the_clean_slab_eV": {"rev-vdW-DF2": 5.27, "r²SCAN+rVV10": 5.18, "optB88-vdW": 5.26, "BEEF-vdW": 5.24}, "tilt_of_each_tail_degrees": [50], "thickness_Å": 9.9, "gauche_bonds_within_the_cell's_tails": 0, "each_molecule's_bonds_to_the_face_Å": ["O–Re 2.19, O–Re 2.23, O–Re 2.54"], "packings_relaxed_with_the_potential": 237, "DFT's_other_packings_above_it_eV_per_molecule": [0.02, 0.06]}], "between_the_densities": {"molecules_per_nm²_with_the_lowest_energy_per_molecule": {"rev-vdW-DF2": 5.08, "r²SCAN+rVV10": 5.08, "optB88-vdW": 5.08, "BEEF-vdW": 3.81}, "one_density_is_within_0.05_eV_of_the_lowest_in_every_method": true, "energy_of_each_added_molecule_eV": {"from 3.81 to 4.36 per nm²": {"rev-vdW-DF2": -3.2, "r²SCAN+rVV10": -3.6, "optB88-vdW": -3.5, "BEEF-vdW": -2.1}, "from 4.36 to 5.08 per nm²": {"rev-vdW-DF2": -3.0, "r²SCAN+rVV10": -3.4, "optB88-vdW": -3.4, "BEEF-vdW": -1.3}}, "note": "An added molecule's energy is a small difference between two layers, which magnifies their errors several times."}, "structure_of_one_layer": {"molecules_per_nm²": 5.08, "cell_Å": [[-0.0, 4.766, 0.0], [-4.127, -2.383, 0.0], [0.0, 0.0, 42.0]], "atoms_Å": ["Re 0.00 1.59 1.00 held", "Re -2.75 -1.59 3.23 held", "Re -0.01 1.60 5.53", "Re -2.76 3.18 7.65", "Re -2.75 1.59 1.00 held", "Re -1.38 0.79 3.23 held", "Re -2.76 1.60 5.54", "Re -1.38 0.80 7.62", "Re -1.38 -0.79 1.00 held", "Re 0.00 3.18 3.23 held", "Re -1.38 3.97 5.53", "Re -4.13 0.79 7.66", "O 0.08 -1.51 9.85", "P 0.12 -0.09 10.38", "O 1.24 0.82 9.87", "O -1.32 0.61 10.04", "C 0.27 -0.17 12.17", "C -0.78 -1.04 12.87", "C -0.37 -1.36 14.31", "C -1.35 -2.25 15.07", "C -0.85 -2.60 16.47", "C -1.80 -3.50 17.26", "C -1.27 -3.84 18.65", "C -2.22 -4.70 19.48", "H -2.06 -0.08 10.10", "H 0.28 0.86 12.58", "H 1.28 -0.59 12.34", "H -0.91 -1.97 12.29", "H -1.76 -0.53 12.85", "H -0.23 -0.41 14.87", "H 0.62 -1.85 14.29", "H -1.51 -3.18 14.49", "H -2.33 -1.75 15.13", "H 0.14 -3.09 16.39", "H -0.68 -1.67 17.04", "H -2.78 -3.00 17.35", "H -1.98 -4.43 16.70", "H -1.06 -2.91 19.20", "H -0.30 -4.36 18.55", "H -1.80 -4.95 20.46", "H -2.45 -5.65 18.96", "H -3.18 -4.18 19.64"]}, "run_times": ["rev-vdW-DF2 relaxation of a molecule in VASP, with the learned potential PET-MAD-S choosing the steps, 4 runs (31 atoms): 406 to 775 s each on 32 vCPUs (AMD EPYC).", "single points of a molecule in VASP, in rev-vdW-DF2, optB88-vdW, BEEF-vdW (31 atoms): 419 s on 32 vCPUs (AMD EPYC).", "single points of a molecule in VASP, in r²SCAN+rVV10 (31 atoms): 472 s on 32 vCPUs (AMD EPYC).", "rev-vdW-DF2 relaxation of a molecule in VASP, with the learned potential PET-MAD-S choosing the steps (2 atoms): 160 s on 8 vCPUs (AMD EPYC).", "single points of a molecule in VASP, in rev-vdW-DF2, optB88-vdW, BEEF-vdW (2 atoms): 206 s on 8 vCPUs (AMD EPYC).", "single points of a molecule in VASP, in r²SCAN+rVV10 (2 atoms): 183 s on 8 vCPUs (AMD EPYC).", "search over packings with the learned potential PET-MAD-S and D3, 12 runs (24 to 46 atoms): 121 to 253 s each on 16 vCPUs (AMD EPYC, Intel Xeon).", "rev-vdW-DF2 relaxation in VASP, with the learned potential PET-MAD-S choosing the steps, 15 runs (12 to 46 atoms): 544 to 2,377 s each on 16 vCPUs (AMD EPYC, Intel Xeon).", "single points in VASP, in rev-vdW-DF2, optB88-vdW, BEEF-vdW, 8 runs (12 to 46 atoms): 2,708 to 4,671 s each on 16 vCPUs (AMD EPYC).", "single points in VASP, in r²SCAN+rVV10, 6 runs (12 to 88 atoms): 1,740 to 4,674 s each on 32 vCPUs (AMD EPYC, Intel Xeon).", "single points in VASP, in rev-vdW-DF2, with spin, 2 runs (42 to 46 atoms): 1,023 to 1,107 s each on 16 vCPUs (AMD EPYC).", "search over packings with the learned potential PET-MAD-S and D3, 6 runs (52 to 88 atoms): 249 to 523 s each on 32 vCPUs (AMD EPYC, Intel Xeon).", "rev-vdW-DF2 relaxation in VASP, with the learned potential PET-MAD-S choosing the steps, 3 runs (88 atoms): 2,963 to 6,830 s each on 32 vCPUs (AMD EPYC, Intel Xeon).", "single points in VASP, in rev-vdW-DF2, optB88-vdW, BEEF-vdW, 2 runs (88 atoms): 4,702 to 6,273 s each on 32 vCPUs (AMD EPYC).", "single points in VASP, in rev-vdW-DF2, with spin (88 atoms): 1,566 s on 32 vCPUs (AMD EPYC)."]}